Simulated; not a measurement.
{"property": "ideal tensile strength", "host": "MoP", "host_structure": "WC-type", "load": "tension along [2 -1 -1 0]", "series": ["Ideal strengths of WC-type MoP", "The ideal strength of WC-type crystals in tension along [2 -1 -1 0]"], "definition": "The crystal is stretched along [2 -1 -1 0], which is z, with its atoms and the other five stresses relaxed. The x axis is along [0 0 0 1]. The ideal strength is the first peak of the true stress against the engineering strain, along a path that keeps the cell's periodicity and the symmetry that the load leaves. It is an upper bound for a crystal with no defects, and real ones usually fail far below it.", "method": "r²SCAN, PBEsol and RPBE each relaxed the crystal and followed its own path, in VASP 6.6.1 (a patched build), in a cell of 2 atoms with 6,859 k-points and Methfessel–Paxton smearing of 0.2 eV. All values are from plane waves to 600 eV and the PAW datasets Mo_sv_GW and P_h. Stresses were corrected for the basis's Pulay stress. An optimiser of ours relaxed whatever the load's symmetry leaves free, until what was left should change the stress by about 1% or 0.02 GPa, though a point, even the peak, can be some 6% high where the crystal is about to give way. The highest point was then nudged, within that symmetry, and relaxed again more tightly. A fall of under 2% or 0.12 GPa isn't counted as a peak. The peak is the highest calculated point, so its strain can be off by half a step, and its stress can be about 2% low. The runs had no spin, and at the highest stress a start from parallel moments found no lower state. r²SCAN's path was tested near its highest stress, and further back if it was unstable there. The test took the phonons by finite displacements (Phonopy), at the 16 wavevectors of a supercell of 32 atoms with 128 k-points, and long waves in every direction from the elastic constants under that stress. It misses instabilities at other wavevectors, and any that has healed by that strain. Wavevectors are in the conventional cell's reciprocal vectors. There is no spin–orbit coupling, zero-point motion or temperature.", "known_errors": "On the cases calculated so far, the main method missed its check against published measurements, most of them taken from abstracts or at second hand: the limit in tension should be at least the strength of the best whiskers, nanowires and sheets, and was 2.4 times that at the median of 31 axes. But it was over 10% below in 5, mostly fcc metals along [1 1 0], whose measurements are themselves doubtful. Over all, the order was right in 84% of the pairs whose measurements differ by over 30%. In a sample of cases, a finer k-mesh with less smearing moved most peaks by under 1%, but several metals' by up to 7%. Where a curve pauses, the mesh can also decide whether that pause counts as the first peak, and so change the value severalfold. Single points in a second code, our DFT code, on the same structures gave most peak stresses within 2%, and all over 1 GPa within 6%. A metal's first slope is less certain than its peak. ", "peak_stress_GPa": {"r2SCAN": 25.0, "PBEsol": 22.5, "RPBE": 21.1}, "agreement": "The methods span 3.9 GPa, or 17% of their mean size.", "strain_at_the_peak_percent": {"r2SCAN": 15.0, "PBEsol": 15.0, "RPBE": 15.0}, "how_the_path_ends": {"r2SCAN, PBEsol and RPBE": "The stress passes through a smooth peak."}, "earlier_instability": "In r²SCAN no tested phonon or long wave is clearly unstable at a strain of 12.5%, where the stress is 97% of its highest.", "peak_stress_over_modulus_under_this_load_r2SCAN": 0.083, "unstrained_crystal": {"space_group": "P-6m2 (187)", "conventional_cell_to_which_the_indices_refer": {"r2SCAN": {"a_ang": 3.235, "c_ang": 3.182, "gamma": 120.0}, "PBEsol": {"a_ang": 3.207, "c_ang": 3.175, "gamma": 120.0}, "RPBE": {"a_ang": 3.256, "c_ang": 3.206, "gamma": 120.0}}, "modulus_under_this_load_from_the_elastic_constants_r2SCAN_GPa": 302, "the_same_from_a_parabola_through_the_path's_first_three_points_r2SCAN_GPa": 302, "structure_r2SCAN": {"cell_ang": [[0.0, 0.0, 3.235], [0.0, -2.802, -1.618], [3.182, 0.0, 0.0]], "atoms_ang": ["Mo 0.000 0.000 0.000", "P 1.591 -1.868 0.000"]}}, "path_r2SCAN": {"columns": ["strain_percent", "stress_GPa", "energy_meV_per_atom", "volume_change_percent", "strain_along_x_percent", "strain_along_y_percent", "the_Mo–P_bond_that_stretches_most_ang"], "rows": ["0.0 | 0.0 | 0.0 | 0.0 | 0.0 | 0.0 | 2.453", "1.0 | 2.93 | 1.3 | 0.5 | -0.2 | -0.2 | 2.459", "2.5 | 6.98 | 8.1 | 1.3 | -0.6 | -0.6 | 2.467", "5.0 | 12.8 | 30.2 | 2.5 | -1.1 | -1.3 | 2.481", "7.5 | 17.7 | 63.8 | 3.7 | -1.7 | -1.9 | 2.496", "10.0 | 21.5 | 106.2 | 4.7 | -2.2 | -2.7 | 2.511", "12.5 | 24.2 | 155.0 | 5.6 | -2.8 | -3.4 | 2.527", "15.0 | 25.0 | 206.6 | 6.0 | -3.6 | -4.4 | 2.538", "17.5 | 24.9 | 258.0 | 6.1 | -4.5 | -5.5 | 2.549", "20.0 | 24.7 | 307.8 | 6.1 | -5.3 | -6.7 | 2.56", "22.5 | 24.6 | 356.4 | 5.9 | -6.1 | -8.0 | 2.571", "25.0 | 22.2 | 401.8 | 4.2 | -6.2 | -11.1 | 2.58"]}, "tests_of_stability_r2SCAN": {"columns": ["strain_percent", "lowest_phonon", "stiffness_of_the_softest_long_wave_GPa"], "rows": ["12.5 | 2.84 THz at q = (0.5, -0.25, 0.5) | 44.2"]}, "path_PBEsol_strain_percent_and_stress_GPa": "0.0 0.0; 1.0 2.83; 2.5 6.73; 5.0 12.3; 7.5 16.8; 10.0 20.2; 12.5 22.4; 15.0 22.5; 17.5 22.0", "path_RPBE_strain_percent_and_stress_GPa": "0.0 0.0; 1.0 2.6; 2.5 6.17; 5.0 11.3; 7.5 15.5; 10.0 18.7; 12.5 20.6; 15.0 21.1; 17.5 21.0; 20.0 21.0; 22.5 20.9; 25.0 14.6", "at_the_highest_stress_r2SCAN": {"space_group": "Amm2 (38)", "stresses_xx_yy_zz_yz_xz_xy_GPa_tension_positive": [0.0, 0.0, 25.0, 0.0, 0.0, 0.0], "bonds_in_the_cell_with_their_lengths_unstrained_and_here_ang": ["4 Mo–P: 2.45 to 2.54", "2 Mo–P: 2.45 to 2.43"], "structure": {"cell_ang": [[0.0, 0.0, 3.721], [0.0, -2.678, -1.86], [3.067, 0.0, 0.0]], "atoms_ang": ["Mo 0.000 0.050 0.000", "P 1.534 -1.835 0.000"]}}, "run_times": ["r²SCAN relaxation of the crystal, in VASP (2 atoms): 199 s on 16 vCPUs (Intel Xeon).", "r²SCAN relaxations along the path, in VASP, 2 runs (2 atoms): 505 to 1,230 s each on 16 vCPUs (AMD EPYC).", "r²SCAN single point at the peak, and a trial of moments, in VASP (2 atoms): 281 s on 16 vCPUs (AMD EPYC).", "r²SCAN phonons and stiffness of the unstrained crystal, in VASP (32 atoms): 6,111 s on 32 vCPUs (AMD EPYC).", "r²SCAN phonons and stiffness of the strained crystal, in VASP (32 atoms): 5,826 s on 32 vCPUs (AMD EPYC).", "PBEsol relaxation of the crystal, in VASP (2 atoms): 52 s on 16 vCPUs (AMD EPYC).", "PBEsol relaxations along the path, in VASP (2 atoms): 441 s on 16 vCPUs (AMD EPYC).", "RPBE relaxation of the crystal, in VASP (2 atoms): 52 s on 16 vCPUs (AMD EPYC).", "RPBE relaxations along the path, in VASP (2 atoms): 531 s on 16 vCPUs (Intel Xeon)."]}